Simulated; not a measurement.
{"series": "Adsorption of NH3 on GaN(0001), beyond DFT", "what_changes": "how the surface is ended", "about": "These values are gathered from the members' own records, and the series may have further members that aren't given here. A pair of members is compared in the methods that have both. The methods disagree on it if two put it in opposite orders, each by more than any stated margin, and it's otherwise too close to tell if one is within that margin. Signs are counted likewise. A percentage is null where the mean size is within the margin. Agreement between methods doesn't show that they're right.", "quantities": [{"quantity": "adsorption energy, in eV", "methods_and_checks": ["Plane-wave PAW DFT, with one adsorbate in a periodic slab's cell. A learned potential proposed the poses, r²SCAN+rVV10 relaxed the best, and the other functionals took its lowest structure, which they relaxed again on metals and left as it was elsewhere, so another form may be lower in them. Each value is for the lowest structure found in which the adsorbate stays whole, counted from the clean slab and the free adsorbate, and is negative for binding. A member that reacted in every start, or in effect in its lowest structure, is missing. Reactions weren't searched for and no barrier was calculated, so a member with no remark on a lower product may be only metastable too. Members can also differ in their cell, as each one's coverage shows, and unlike surfaces in their slab's thickness and in how fully they're ended. The methods beyond DFT are single points on r²SCAN+rVV10's structures. The RPA takes the whole slab and PBEsol's orbitals, and rSE adds renormalised single excitations. A CCSD(T)-corrected value is RPA+rSE's on the slab, or failing that r²SCAN+rVV10's, plus CCSD(T)'s difference from it on a capped cluster."], "members": [{"member": "GaN(0001), with NH₂ on three in four of the top Ga atoms and NH₃ on the rest", "note": "1.0 per nm²; no bond to the surface; in r²SCAN+rVV10 its class is unchecked against measurements; in RPA+rSE its class is unchecked against measurements", "RPA+rSE": -0.27, "RPA": -0.21, "r²SCAN+rVV10": -0.29, "rev-vdW-DF2": -0.25, "RPBE-D3": -0.22, "HSE06-D3": -0.28, "ωB97M-V": -0.29}, {"member": "GaN(0001), with OH on three in four of the top Ga atoms and H₂O on the rest", "note": "1.0 per nm²; hydrogen-bonded; counted from a metastable form of the clean slab; the search also met a lower product of a reaction, at -0.98 eV in r²SCAN+rVV10; in r²SCAN+rVV10 its class is unchecked against measurements; in RPA+rSE its class is unchecked against measurements", "RPA+rSE": -0.59, "RPA": -0.42, "r²SCAN+rVV10": -0.6, "rev-vdW-DF2": -0.6, "RPBE-D3": -0.56, "HSE06-D3": -0.59, "ωB97M-V": -0.49}], "agreement": {"margin": 0.05, "all methods": {"on_each_member's_sign": {"agree": 2, "disagree": 0}, "on_each_pair's_order": {"agree": 1, "disagree": 0}}, "RPA against RPA+rSE": {"on_each_member's_sign": {"agree": 2, "disagree": 0}, "on_each_pair's_order": {"agree": 1, "disagree": 0}, "mean_difference": 0.115, "mean_absolute_difference_as_percent_of_the_mean_size": 26.7, "mean_absolute_difference_in_changes_between_members_as_percent_of_their_mean_size": 34.4}, "r²SCAN+rVV10 against RPA+rSE": {"on_each_member's_sign": {"agree": 2, "disagree": 0}, "on_each_pair's_order": {"agree": 1, "disagree": 0}, "mean_difference": -0.015, "mean_absolute_difference_as_percent_of_the_mean_size": 3.5, "mean_absolute_difference_in_changes_between_members_as_percent_of_their_mean_size": 3.1}, "rev-vdW-DF2 against RPA+rSE": {"on_each_member's_sign": {"agree": 2, "disagree": 0}, "on_each_pair's_order": {"agree": 1, "disagree": 0}, "mean_difference": 0.005, "mean_absolute_difference_as_percent_of_the_mean_size": 3.5, "mean_absolute_difference_in_changes_between_members_as_percent_of_their_mean_size": 9.4}, "RPBE-D3 against RPA+rSE": {"on_each_member's_sign": {"agree": 2, "disagree": 0}, "on_each_pair's_order": {"agree": 1, "disagree": 0}, "mean_difference": 0.04, "mean_absolute_difference_as_percent_of_the_mean_size": 9.3, "mean_absolute_difference_in_changes_between_members_as_percent_of_their_mean_size": 6.3}, "HSE06-D3 against RPA+rSE": {"on_each_member's_sign": {"agree": 2, "disagree": 0}, "on_each_pair's_order": {"agree": 1, "disagree": 0}, "mean_difference": -0.005, "mean_absolute_difference_as_percent_of_the_mean_size": 1.2, "mean_absolute_difference_in_changes_between_members_as_percent_of_their_mean_size": 3.1}, "ωB97M-V against RPA+rSE": {"on_each_member's_sign": {"agree": 2, "disagree": 0}, "on_each_pair's_order": {"agree": 1, "disagree": 0}, "mean_difference": 0.04, "mean_absolute_difference_as_percent_of_the_mean_size": 14.0, "mean_absolute_difference_in_changes_between_members_as_percent_of_their_mean_size": 37.5}}}]}